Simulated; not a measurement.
{"formula": "H2Se", "space_group": "Pbcm", "property": "orbital make-up of the electronic states", "method": {"name": "r²SCAN+rVV10, with Löwdin's projections of the states", "program": "our DFT code", "known_error": "In our tests on 61 crystals, our DFT code and VASP agreed within 0.05 eV on a centre and 1 point on a share nine times in ten, but another choice of orbitals often changes a share by 10 to 60% of itself, and typically moves a centre by 0.1 eV, or by 0.3 for an early metal's d and 0.7 for a metal's p."}, "notes": ["Our DFT code projects the states on free atoms' orbitals, made orthogonal by Löwdin's method, and our own script averages over energy, so counts and shares are approximate.", "A shell's centre is the mean energy of the middle 80% of its filled states, over all its element's atoms, and its marks are the means around their 10% and 90% points. Its count includes its share of the bonds, so a formally empty shell has one too.", "Energies are from the valence-band top, and states are counted down to −12 eV, or −17 for Se 4p. A shell may have gaps between its marks, so its centre is a mean and needn't be a level. Weight in a distant band can pull a mark far out, and the centre too.", "The shares of the highest filled and the lowest empty state are means over any states that are degenerate with them. Those within 0.3 eV can differ, since a flatter band nearby can outweigh that state.", "The rest of the states lies in shells that aren't named, such as most elements' outer s, or in no orbital, as between the atoms.", "These states are calculated without spin–orbit coupling, which would split Se 4p.", "The remaining notes are on the crystal's structure and ground state.", "In a crystal of molecules, the gap in r²SCAN+rVV10 was typically 35 to 45% narrower than by G₀W₀ in our tests."], "values": {"filled_shells": {"H 1s": {"electrons_per_atom": 0.7, "centre_eV": -4.54, "lower_mark_eV": -5.1, "upper_mark_eV": -3.0}, "Se 4p": {"electrons_per_atom": 4.4, "centre_eV": -2.36, "lower_mark_eV": -5.0, "upper_mark_eV": -0.2}}, "shares_within_0.3_eV_of_the_valence_band_top_percent": {"Se 4p": 98, "H 1s": 1, "the rest": 1}, "shares_within_0.3_eV_of_the_conduction_band_bottom_percent": {"H 1s": 43, "Se 4p": 36, "the rest": 20}, "shares_of_the_highest_filled_state_percent": {"Se 4p": 99, "the rest": 1}, "shares_of_the_lowest_empty_state_percent": {"H 1s": 56, "Se 4p": 16, "the rest": 29}}, "structure": {"cell": {"a": 4.201, "b": 13.623, "c": 6.785}, "sites": [["H", "4d", 0.192, 0.2186, 0.25], ["H", "4d", 0.2172, 0.0613, 0.25], ["H", "8e", 0.3274, 0.6224, 0.5929], ["Se", "4d", 0.0376, 0.636, 0.25], ["Se", "4d", 0.4333, 0.3924, 0.25]], "relaxed_in": "r²SCAN+rVV10", "starting_structure": "a guess, made by putting other elements into another crystal's structure, and relaxing or resizing it with learned potentials"}, "ground_state": {"method": "r²SCAN+rVV10", "program": "our DFT code", "energy_above_hull_meV_per_atom": 0, "magnetic_order": "none"}, "run_times": {"this_property": ["Our DFT code, r²SCAN+rVV10 single point with density of states (24 atoms, 72 k-points, 416-point k-mesh for the density of states): 43 s on 16 vCPUs (Intel Xeon)."]}}